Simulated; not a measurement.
{"formula": "IrTe3", "space_group": "P2_1/c", "property": "orbital make-up of the electronic states", "method": {"name": "r²SCAN+rVV10, with Löwdin's projections of the states", "program": "our DFT code", "known_error": "In our tests on 61 crystals, our DFT code and VASP agreed within 0.05 eV on a centre and 1 point on a share nine times in ten, but another choice of orbitals often changes a share by 10 to 60% of itself, and typically moves a centre by 0.1 eV, or by 0.3 for an early metal's d and 0.7 for a metal's p."}, "notes": ["Our DFT code projects the states on free atoms' orbitals, made orthogonal by Löwdin's method, and our own script averages over energy, so counts and shares are approximate.", "A shell's centre is the mean energy of the middle 80% of its filled states, over all its element's atoms, and its marks are the means around their 10% and 90% points. Its count includes its share of the bonds, so a formally empty shell has one too.", "Energies are from the valence-band top, and states are counted down to −12 eV, or −17 for Te 5s and Te 5p. A shell may have gaps between its marks, so its centre is a mean and needn't be a level. Weight in a distant band can pull a mark far out, and the centre too.", "The shares of the highest filled and the lowest empty state are means over any states that are degenerate with them. Those within 0.3 eV can differ, since a flatter band nearby can outweigh that state.", "The rest of the states lies in shells that aren't named, such as most elements' outer s, or in no orbital, as between the atoms. Most metals' empty p shells aren't projected on, so their neighbours' counts and shares take in part of that weight.", "These states are calculated without spin–orbit coupling, which would split Ir 5d and Te 5p."], "caution": "The crystal's structure or ground state is in some doubt; see the notes after the results.", "structure": {"cell": {"a": 7.709, "b": 11.578, "c": 11.471, "beta": 119.13}, "sites": [["Ir", "4e", -0.0012, 0.0003, 0.3181], ["Ir", "4e", 0.0519, 0.7105, 0.5169], ["Te", "4e", 0.1889, 0.1041, 0.5614], ["Te", "4e", 0.1925, 0.1188, 0.903], ["Te", "4e", 0.1916, 0.1188, 0.2233], ["Te", "4e", 0.2575, 0.6713, 0.2404], ["Te", "4e", 0.2587, 0.6681, 0.93], ["Te", "4e", 0.3248, 0.5546, 0.6065]], "relaxed_in": "r²SCAN+rVV10", "starting_structure": "a guess, made by putting other elements into another crystal's structure, and relaxing or resizing it with learned potentials"}, "values": {"filled_shells": {"Ir 5d": {"electrons_per_atom": 8.0, "centre_eV": -3.09, "lower_mark_eV": -5.3, "upper_mark_eV": -1.3}, "Te 5s": {"electrons_per_atom": 1.9, "centre_eV": -11.73, "lower_mark_eV": -13.4, "upper_mark_eV": -7.2}, "Te 5p": {"electrons_per_atom": 4.1, "centre_eV": -3.5, "lower_mark_eV": -6.3, "upper_mark_eV": -1.0}}, "shares_within_0.3_eV_of_the_valence_band_top_percent": {"Te 5p": 87, "Ir 5d": 9, "Te 5s": 2, "the rest": 3}, "shares_within_0.3_eV_of_the_conduction_band_bottom_percent": {"Te 5p": 74, "Ir 5d": 17, "Te 5s": 4, "the rest": 5}, "shares_of_the_highest_filled_state_percent": {"Te 5p": 90, "Ir 5d": 5, "Te 5s": 1, "the rest": 4}, "shares_of_the_lowest_empty_state_percent": {"Te 5p": 72, "Ir 5d": 20, "Te 5s": 3, "the rest": 5}}, "ground_state": {"method": "r²SCAN+rVV10", "program": "our DFT code", "energy_above_hull_meV_per_atom": 0, "magnetic_order": "none"}, "notes_on_the_results": {"notes": ["The remaining notes are on the crystal's structure and ground state.", "The ground state's band edges weren't searched for again with spin–orbit coupling, so its gap with that may be too wide.", "In r²SCAN+rVV10, a gap as narrow as this crystal's is often half the real one, or less."]}, "run_times": {"this_property": ["Our DFT code, r²SCAN+rVV10 single point with density of states (32 atoms, 36 k-points, 240-point k-mesh for the density of states): 2.8 min on 16 vCPUs (AMD EPYC)."]}}